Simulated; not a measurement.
{"series": "Adsorption of the hydrides of C, N, O and F on Si₀.₅Ge₀.₅(100)-(2×1), with one Cl on each dimer atom", "what_changes": "the element", "about": "These values are gathered from the members' own records, and the series may have further members that aren't given here. A pair of members is compared in the methods that have both. The methods disagree on it if two put it in opposite orders, each by more than any stated margin, and it's otherwise too close to tell if one is within that margin. Signs are counted likewise. A percentage is null where the mean size is within the margin. Agreement between methods doesn't show that they're right.", "quantities": [{"quantity": "adsorption energy, in eV", "methods_and_checks": ["Plane-wave PAW DFT, with one adsorbate in a periodic slab's cell. A learned potential proposed the poses, r²SCAN+rVV10 relaxed the best, and the other functionals took its lowest structure, which they relaxed again on metals and left as it was elsewhere, so another form may be lower in them. Each value is for the lowest structure found in which the adsorbate stays whole, counted from the clean slab and the free adsorbate, and is negative for binding. A member that reacted in every start, or in effect in its lowest structure, is missing. Reactions weren't searched for and no barrier was calculated, so a member with no remark on a lower product may be only metastable too. Members can also differ in their cell, as each one's coverage shows, and unlike surfaces in their slab's thickness and in how fully they're ended."], "members": [{"member": "CH4", "note": "0.8 per nm²; no bond to the surface; its class is unchecked against measurements", "r²SCAN+rVV10": -0.11, "rev-vdW-DF2": -0.1, "RPBE-D3": -0.11, "HSE06-D3": -0.12, "ωB97M-V": -0.12}, {"member": "NH3", "note": "0.8 per nm²; N bonded to the surface's Si at 2.08 Å, hydrogen-bonded, reaching below the outermost atoms; its class is unchecked against measurements", "r²SCAN+rVV10": -0.53, "rev-vdW-DF2": -0.48, "RPBE-D3": -0.37, "HSE06-D3": -0.51, "ωB97M-V": -0.52}, {"member": "H2O", "note": "0.8 per nm²; hydrogen-bonded, reaching below the outermost atoms; its class is unchecked against measurements", "r²SCAN+rVV10": -0.53, "rev-vdW-DF2": -0.45, "RPBE-D3": -0.34, "HSE06-D3": -0.45, "ωB97M-V": -0.57}, {"member": "HF", "note": "0.8 per nm²; hydrogen-bonded, reaching below the outermost atoms; its class is unchecked against measurements", "r²SCAN+rVV10": -0.41, "rev-vdW-DF2": -0.32, "RPBE-D3": -0.19, "HSE06-D3": -0.28, "ωB97M-V": -0.4}], "agreement": {"margin": 0.05, "all methods": {"on_each_member's_sign": {"agree": 4, "disagree": 0}, "on_each_pair's_order": {"agree": 5, "disagree": 0, "too_close_to_tell": 1}}, "rev-vdW-DF2 against r²SCAN+rVV10": {"on_each_member's_sign": {"agree": 4, "disagree": 0}, "on_each_pair's_order": {"agree": 5, "disagree": 0, "too_close_to_tell": 1}, "mean_difference": 0.0575, "mean_absolute_difference_as_percent_of_the_mean_size": 14.6, "mean_absolute_difference_in_changes_between_members_as_percent_of_their_mean_size": 19.6}, "RPBE-D3 against r²SCAN+rVV10": {"on_each_member's_sign": {"agree": 4, "disagree": 0}, "on_each_pair's_order": {"agree": 5, "disagree": 0, "too_close_to_tell": 1}, "mean_difference": 0.143, "mean_absolute_difference_as_percent_of_the_mean_size": 36.1, "mean_absolute_difference_in_changes_between_members_as_percent_of_their_mean_size": 50.0}, "HSE06-D3 against r²SCAN+rVV10": {"on_each_member's_sign": {"agree": 4, "disagree": 0}, "on_each_pair's_order": {"agree": 5, "disagree": 0, "too_close_to_tell": 1}, "mean_difference": 0.055, "mean_absolute_difference_as_percent_of_the_mean_size": 15.2, "mean_absolute_difference_in_changes_between_members_as_percent_of_their_mean_size": 34.8}, "ωB97M-V against r²SCAN+rVV10": {"on_each_member's_sign": {"agree": 4, "disagree": 0}, "on_each_pair's_order": {"agree": 5, "disagree": 0, "too_close_to_tell": 1}, "mean_difference": -0.0075, "mean_absolute_difference_as_percent_of_the_mean_size": 4.4, "mean_absolute_difference_in_changes_between_members_as_percent_of_their_mean_size": 12.3}}}]}